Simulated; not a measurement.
{"reaction": "WBr5 + SiCl4 → WBr4Cl + SiBrCl3", "what": "Exchange of ligands in the gas: Br on W changes places with Cl on the Si of SiCl4.", "about": "One reaction of two uncharged molecules in the gas. The first is a precursor for atomic layer or chemical vapour deposition, a fragment of one or the product of its earlier exchanges, and the other a co-reactant, etchant, by-product or radical that it may meet. Such reactions run where doses overlap, and are only analogues of those on a surface. The reaction was listed by rule, so the same pair may react faster in another way, and its molecules may never have been made. Each is taken as a monomer, though some, such as BH3 and many of Al's, dimerise. Formulas show which atoms are joined, and no multiple bonds.", "method": {"program": "PySCF 2.15.1, in Gaussian basis sets with density fitting. Elements beyond Kr have scalar-relativistic core potentials, and lighter ones no relativity.", "search": "The learned potential OrbMol-v2 searched each molecule's shapes, conformers and spins. It sought the path from random guesses with the bonds half made, and by drawing the free molecules together, and followed each saddle down on both sides. Isomers of one complex are taken to interconvert freely.", "structures": "The lowest few forms of each molecule and the lowest path's saddles were relaxed in ωB97X-D3(BJ), in def2-TZVP with def2-SVP on C and H. So were that path's intermediates, and the reactants' complex and the deepest one where the potential binds them by over 34 kJ/mol, in one whole spin. That functional also gave the harmonic vibrations (by finite differences), the dipoles, the Mayer bond orders and the Hirshfeld charges, whose free atoms are spherical, spin-restricted Hartree–Fock ones.", "energies": "Single points on those structures in def2-TZVPD, with no counterpoise correction. ωB97M-V is the main method, and each molecule has the spin that is lowest in it. Open shells are unrestricted, and so is a singlet saddle, pair's complex or molecule with a partly filled d shell, where ωB97X-D3(BJ) finds that lower. Those states were tested for stability only in that functional, from which the others start. The d⁰ molecules of Cr, Ru and Os were tested too, unless a doubt says otherwise, but are taken as open shells only where all four functionals prefer that by 8 kJ/mol or more, since exact exchange favours it. Other singlet molecules are restricted and untested. r²SCAN has no exact exchange, and usually puts barriers too low. Spin–orbit coupling is left out, but for the levels of free O, OH and halogen atoms, which are from separate first-order PBE0 runs in our DFT code.", "CCSD(T)": "On restricted Hartree–Fock orbitals with a frozen core, in def2-TZVPP, plus MP2's change on going to def2-QZVPP. It isn't extrapolated to a complete basis. Transition metals' outer s and p shells, and the d shells of Ga to Br and In to I, are correlated in these valence bases with no counterpoise correction, which overbinds their saddles and complexes (by up to 26 kJ/mol, or 39%, in a few tests in MP2).", "thermal_terms": "Ideal gases at 1 bar, of rigid rotors with unscaled harmonic vibrations, each in one conformer. The entropy of modes under about 100 cm⁻¹ is damped by Grimme's formula. All the methods share these terms.", "rates": "Transition-state theory from the free reactants over each saddle, with Eckart's tunnelling. That is in series with their meeting, as hard spheres 5 Å across, and with the products' parting, by detailed balance with such a meeting (or for a single product, with its falling apart at kT/h). They're forward rates, in the limit of high pressure, with any complex in a steady state. An error of 10 kJ/mol changes one eightfold at 300 °C. The shared entropies' error can be tenfold too, and isn't in the spread."}, "known_errors": ["Against measurements on small molecules, ωB97M-V missed three of our five marks. Its reaction enthalpies are off by 7 kJ/mol on average (8%) in 27 cases with no transition metal, which passed, and by 20 (24%) in 14 with one, which missed. Its 16 rates of abstraction are off threefold on average, which passed. Its 12 other rates are off twentyfold, and their changes between like cases by 106%, which missed. The worst are its only two of transition metals: Ti(NMe2)4 with NH3 is ten million times too slow, for no known reason, and Fe(CO)4 with H2, which changes spin, 20,000 times too fast. Its 20 activation energies are off by 7 kJ/mol (42%), which missed. In that order CCSD(T), which lacks that Ti case, is off by 6%, 16%, elevenfold, eightfold and 21%. Four more cases have no calculated rate. Nearly all the rates are of silanes and germanes, and none is of Mo, W, Ru, Rh or Ir, nor of an exchange between centres, a silylation, an addition to an oxo or a transfer of O.", "In 47 random cases with a rate, most of them small, a separate search from other random starts gave one over ten times higher in 1 (2%), by 300,000 times, and over ten times lower in 2.", "DFT refines only the potential's lowest saddle for a stage, unless that fails. "], "molecules": {"WBr5": {"spin": "doublet", "reacting_bonds": ["W–Br 2.39 Å, order 1.20"], "charges_e": ["W +0.39"], "dipole_D": 1.19, "symmetry_number": 2}, "SiCl4": {"spin": "singlet", "reacting_bonds": ["Si–Cl 2.02 Å, order 1.25"], "charges_e": ["Si +0.34"], "dipole_D": 0.01, "symmetry_number": 12}, "WBr4Cl": {"spin": "doublet", "reacting_bonds": ["W–Cl 2.21 Å, order 1.25"], "charges_e": ["W +0.41"], "dipole_D": 0.7, "symmetry_number": 2}, "SiBrCl3": {"spin": "singlet", "reacting_bonds": ["Si–Br 2.18 Å, order 1.25"], "charges_e": ["Si +0.32"], "dipole_D": 0.09, "symmetry_number": 3}}, "reaction_enthalpy_at_298_K_kJ_mol": {"ωB97M-V": 6.3, "PW6B95-D3(BJ)": 8.6, "PBE0-D3(BJ)": 7.1, "r²SCAN-D4": 6.6, "CCSD(T)": 10.1, "range": "3.8 kJ/mol, of values near zero", "signs": "agree"}, "of_which_zero_point_kJ_mol": -0.1, "reaction_entropy_at_298_K_J_mol_K": 13.7, "ωB97M-V_reaction_free_energy_at_1_bar_kJ_mol": {"100 °C": 1.1, "200 °C": -0.4, "300 °C": -1.9, "400 °C": -3.4}, "paths": [{"whole_spin": "doublet", "tries": 192, "path": "The lowest found. A lower one may exist.", "stages": [{"saddle_between": "the reactants' complex and the products' complex, by descents in DFT", "imaginary_mode_cm-1": "62i", "enthalpy_over_the_free_reactants_at_298_K_kJ_mol": {"ωB97M-V": 89.9, "PW6B95-D3(BJ)": 75.6, "PBE0-D3(BJ)": 77.2, "r²SCAN-D4": 87.4, "range": "14.3 kJ/mol, 17% of their mean size", "signs": "agree"}, "of_which_zero_point_kJ_mol": 1.6, "entropy_at_298_K_J_mol_K": -187.8, "parting": ["W–Br 2.60 Å, order 0.61", "Si–Cl 2.31 Å, order 0.71"], "forming": ["W–Cl 2.49 Å, order 0.57", "Si–Br 2.48 Å, order 0.71"], "charge_on_the_first_reactants_atoms_e": 0.07, "spin_on_them": 0.96, "structure_Å": "W 0.00 0.00 0.00; Br -0.84 -2.25 -0.27; Br 0.64 2.29 -0.29; Br -2.15 0.67 -1.30; Br 2.15 -0.71 0.79; Br -0.98 0.32 2.16; Cl -3.12 0.48 -4.21; Si -1.16 0.59 -3.57; Cl -0.56 2.52 -3.71; Cl 0.64 -0.25 -2.39; Cl -0.36 -0.45 -5.17"}]}], "rates": {"°C": [100, 200, 300, 400], "log10_rate_constant_cm3_per_molecule_and_s": {"ωB97M-V": [-28.9, -26.1, -24.3, -23.0], "PW6B95-D3(BJ)": [-26.9, -24.5, -23.0, -21.9], "PBE0-D3(BJ)": [-27.1, -24.7, -23.1, -22.0], "r²SCAN-D4": [-28.5, -25.8, -24.1, -22.8], "range": [2.0, 1.6, 1.3, 1.1]}, "ωB97M-V_log10_chance_per_collision": [-19.2, -16.5, -14.7, -13.4], "ωB97M-V_limited_at_300_°C_by": "a saddle", "ωB97M-V_tunnelling_factor_at_the_highest_saddle": [1.0, 1.0, 1.0, 1.0]}, "doubts": ["An open 5d shell has strong spin–orbit coupling, which is left out, and can move these energies by tens of kJ/mol."], "run_times": ["search over shapes, conformers and spins, with the learned potential OrbMol-v2, 4 runs (5 to 6 atoms): 10 to 19 s each on 4 vCPUs (AMD EPYC, Intel Xeon).", "ωB97X-D3(BJ) relaxations and vibrations, and single points in four functionals, in PySCF, 2 runs (6 atoms): 6,955 to 8,581 s each on 16 vCPUs (AMD EPYC).", "ωB97X-D3(BJ) relaxations and vibrations, and single points in four functionals, in PySCF, 2 runs (5 atoms): 105 to 165 s each on 8 vCPUs (AMD EPYC).", "search for a reaction's path, with the learned potential OrbMol-v2, 2 runs (11 atoms): 242 to 267 s each on 16 vCPUs (AMD EPYC, Intel Xeon).", "ωB97X-D3(BJ) saddle search and vibrations, and single points in four functionals, in PySCF (11 atoms): 29,708 s on 32 vCPUs (Intel Xeon).", "CCSD(T) in a triple-zeta basis, and MP2 in that and a quadruple-zeta one, in PySCF, 2 runs (6 atoms): 7,500 to 10,660 s each on 32 vCPUs (AMD EPYC, Intel Xeon).", "CCSD(T) in a triple-zeta basis, and MP2 in that and a quadruple-zeta one, in PySCF, 2 runs (5 atoms): 164 to 267 s each on 8 vCPUs (AMD EPYC)."]}